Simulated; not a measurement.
{"reaction": "V(N(CH3)2)4 + HCl → V(N(CH3)2)3Cl + HN(CH3)2", "what": "Protolysis in the gas: the Cl of HCl takes the place of N(CH3)2 on V, and that leaves with its H.", "about": "One reaction of two uncharged molecules in the gas. The first is a precursor for atomic layer or chemical vapour deposition, a fragment of one or the product of its earlier exchanges, and the other a co-reactant, etchant, by-product or radical that it may meet. Such reactions run where doses overlap, and are only analogues of those on a surface. The reaction was listed by rule, so the same pair may react faster in another way, and its molecules may never have been made. Each is taken as a monomer, though some, such as BH3 and many of Al's, dimerise. Formulas show which atoms are joined, and no multiple bonds.", "method": {"program": "PySCF 2.15.1, in Gaussian basis sets with density fitting. Elements beyond Kr have scalar-relativistic core potentials, and lighter ones no relativity.", "search": "The learned potential OrbMol-v2 searched each molecule's shapes, conformers and spins. It sought the path from random guesses with the bonds half made, and by drawing the free molecules together, and followed each saddle down on both sides. Isomers of one complex are taken to interconvert freely.", "structures": "The lowest few forms of each molecule and the lowest path's saddles were relaxed in ωB97X-D3(BJ), in def2-TZVP with def2-SVP on C and H. So were that path's intermediates, and the reactants' complex and the deepest one where the potential binds them by over 34 kJ/mol, in one whole spin. That functional also gave the harmonic vibrations (by finite differences), the dipoles, the Mayer bond orders and the Hirshfeld charges, whose free atoms are spherical, spin-restricted Hartree–Fock ones.", "energies": "Single points on those structures in def2-TZVPD, with no counterpoise correction. ωB97M-V is the main method, and each molecule has the spin that is lowest in it. Open shells are unrestricted, and so is a singlet saddle, pair's complex or molecule with a partly filled d shell, where ωB97X-D3(BJ) finds that lower. Those states were tested for stability only in that functional, from which the others start. The d⁰ molecules of Cr, Ru and Os were tested too, unless a doubt says otherwise, but are taken as open shells only where all four functionals prefer that by 8 kJ/mol or more, since exact exchange favours it. Other singlet molecules are restricted and untested. r²SCAN has no exact exchange, and usually puts barriers too low. Spin–orbit coupling is left out, but for the levels of free O, OH and halogen atoms, which are from separate first-order PBE0 runs in our DFT code.", "thermal_terms": "Ideal gases at 1 bar, of rigid rotors with unscaled harmonic vibrations, each in one conformer. The entropy of modes under about 100 cm⁻¹ is damped by Grimme's formula. All the methods share these terms.", "rates": "Transition-state theory from the free reactants over each saddle, with Eckart's tunnelling. That is in series with their meeting, as hard spheres 5 Å across, and with the products' parting, by detailed balance with such a meeting (or for a single product, with its falling apart at kT/h). They're forward rates, in the limit of high pressure, with any complex in a steady state. An error of 10 kJ/mol changes one eightfold at 300 °C. The shared entropies' error can be tenfold too, and isn't in the spread."}, "known_errors": ["Against measurements on small molecules, ωB97M-V missed three of our five marks. Its reaction enthalpies are off by 7 kJ/mol on average (8%) in 27 cases with no transition metal, which passed, and by 20 (24%) in 14 with one, which missed. Its 16 rates of abstraction are off threefold on average, which passed. Its 12 other rates are off twentyfold, and their changes between like cases by 106%, which missed. The worst are its only two of transition metals: Ti(NMe2)4 with NH3 is ten million times too slow, for no known reason, and Fe(CO)4 with H2, which changes spin, 20,000 times too fast. Its 20 activation energies are off by 7 kJ/mol (42%), which missed. In that order CCSD(T), which lacks that Ti case, is off by 6%, 16%, elevenfold, eightfold and 21%. Four more cases have no calculated rate. Nearly all the rates are of silanes and germanes, and none is of Mo, W, Ru, Rh or Ir, nor of an exchange between centres, a silylation, an addition to an oxo or a transfer of O.", "In 47 random cases with a rate, most of them small, a separate search from other random starts gave one over ten times higher in 1 (2%), by 300,000 times, and over ten times lower in 2.", "DFT refines only the potential's lowest saddle for a stage, unless that fails. "], "molecules": {"V(N(CH3)2)4": {"spin": "doublet", "reacting_bonds": ["V–N 1.85 Å, order 0.95"], "charges_e": ["V +0.43"], "dipole_D": 0.0, "symmetry_number": 4}, "HCl": {"spin": "singlet", "reacting_bonds": ["H–Cl 1.28 Å, order 0.99"], "dipole_D": 1.26, "symmetry_number": 1}, "V(N(CH3)2)3Cl": {"spin": "doublet", "reacting_bonds": ["V–Cl 2.23 Å, order 0.97"], "charges_e": ["V +0.40"], "dipole_D": 3.87, "symmetry_number": 1}, "HN(CH3)2": {"spin": "singlet", "reacting_bonds": ["H–N 1.01 Å, order 0.98"], "dipole_D": 1.07, "symmetry_number": 1}}, "reaction_enthalpy_at_298_K_kJ_mol": {"ωB97M-V": -78.4, "PW6B95-D3(BJ)": -83.0, "PBE0-D3(BJ)": -80.9, "r²SCAN-D4": -81.2, "range": "4.6 kJ/mol, 6% of their mean size", "signs": "agree"}, "of_which_zero_point_kJ_mol": 14.9, "reaction_entropy_at_298_K_J_mol_K": 47.5, "ωB97M-V_reaction_free_energy_at_1_bar_kJ_mol": {"100 °C": -96.5, "200 °C": -101.4, "300 °C": -106.2, "400 °C": -110.9}, "paths": [{"whole_spin": "doublet", "tries": 296, "path": "The lowest found. A lower one may exist.", "stages": [{"saddle_between": "the reactants' complex and an intermediate that of the reacting bonds has only the old V–N and the new H–N, by descents on the potential, whose saddle is like this one", "imaginary_mode_cm-1": "86i", "enthalpy_over_the_free_reactants_at_298_K_kJ_mol": {"ωB97M-V": -6.2, "PW6B95-D3(BJ)": -7.9, "PBE0-D3(BJ)": -6.2, "r²SCAN-D4": -5.9, "range": "2.0 kJ/mol, of values near zero", "signs": "agree"}, "of_which_zero_point_kJ_mol": 5.4, "entropy_at_298_K_J_mol_K": -123.8, "parting": ["V–N 1.86 Å, order 0.91", "H–Cl 1.28 Å, order 0.93"], "forming": ["V–Cl 4.34 Å, order 0.04", "H–N 2.85 Å, order 0.00"], "charge_on_the_first_reactants_atoms_e": -0.01, "spin_on_them": 1.0, "structure_Å": "V 0.00 0.00 0.00; C -2.32 -0.74 -1.55; H -2.62 -1.80 -1.44; H -2.75 -0.37 -2.50; H -2.78 -0.17 -0.72; N -0.88 -0.58 -1.53; C -0.22 -1.33 -2.57; H -0.43 -2.42 -2.49; H 0.87 -1.19 -2.51; H -0.55 -1.00 -3.57; C -1.10 1.75 2.15; H -0.69 0.97 2.79; H -2.16 1.89 2.43; H -0.57 2.69 2.37; N -0.99 1.38 0.75; C -1.51 2.41 -0.13; H -0.97 3.37 -0.01; H -1.43 2.10 -1.18; H -2.58 2.61 0.08; C 1.01 -2.49 1.01; H 0.48 -3.40 0.67; H 1.76 -2.24 0.25; H 1.55 -2.74 1.94; N 0.09 -1.39 1.21; C -1.02 -1.75 2.08; H -1.75 -0.93 2.12; H -0.67 -1.95 3.11; H -1.53 -2.66 1.72; C 1.85 1.42 -1.60; H 2.24 2.41 -1.28; H 0.88 1.57 -2.08; H 2.55 1.02 -2.36; N 1.73 0.50 -0.48; C 2.99 0.26 0.18; H 2.87 -0.40 1.05; H 3.47 1.20 0.53; H 3.71 -0.23 -0.51; Cl 2.24 1.60 3.36; H 1.65 1.23 2.28"}, {"saddle_between": "an intermediate that of the reacting bonds has only the old V–N and the new H–N and the products' complex, by descents on the potential, whose saddle is like this one", "imaginary_mode_cm-1": "73i", "enthalpy_over_the_free_reactants_at_298_K_kJ_mol": {"ωB97M-V": -58.7, "PW6B95-D3(BJ)": -56.7, "PBE0-D3(BJ)": -65.4, "r²SCAN-D4": -63.3, "range": "8.7 kJ/mol, 14% of their mean size", "signs": "agree"}, "of_which_zero_point_kJ_mol": 22.3, "entropy_at_298_K_J_mol_K": -156.5, "parting": ["V–N 2.06 Å, order 0.58", "H–Cl 1.89 Å, order 0.33"], "forming": ["V–Cl 3.50 Å, order 0.24", "H–N 1.06 Å, order 0.77"], "charge_on_the_first_reactants_atoms_e": 0.41, "spin_on_them": 1.0, "structure_Å": "V 0.00 0.00 0.00; C 1.34 2.57 -0.33; H 2.04 2.09 0.36; H 1.90 2.96 -1.20; H 0.88 3.43 0.19; N 0.32 1.63 -0.78; C -0.69 2.27 -1.60; H -1.16 3.11 -1.06; H -0.25 2.67 -2.53; H -1.49 1.56 -1.88; C 1.25 -2.56 0.83; H 0.63 -2.41 1.73; H 2.15 -3.12 1.12; H 0.68 -3.14 0.09; N 1.61 -1.25 0.27; C 2.49 -1.34 -0.90; H 3.42 -1.88 -0.65; H 1.98 -1.87 -1.71; H 2.75 -0.33 -1.24; C -1.77 -2.06 -0.99; H -1.39 -3.03 -1.35; H -1.94 -2.14 0.09; H -2.75 -1.89 -1.48; N -0.84 -0.98 -1.28; C -0.55 -0.87 -2.70; H -1.46 -0.64 -3.28; H -0.14 -1.82 -3.10; H 0.18 -0.07 -2.88; C -0.86 0.41 2.76; H -1.14 1.44 3.04; H 0.22 0.30 2.92; H -1.40 -0.28 3.43; N -1.21 0.13 1.37; C -2.61 0.39 1.10; H -3.26 -0.27 1.70; H -2.88 1.44 1.36; H -2.85 0.24 0.04; Cl 2.57 0.65 2.28; H 2.12 -0.70 1.02"}], "lowest_complexes_found": [{"what": "the products' complex", "enthalpy_over_the_free_reactants_at_298_K_kJ_mol": {"ωB97M-V": -107.7, "PW6B95-D3(BJ)": -109.8, "PBE0-D3(BJ)": -103.4, "r²SCAN-D4": -105.2, "range": "6.4 kJ/mol, 6% of their mean size", "signs": "agree"}, "entropy_at_298_K_J_mol_K": -146.4, "parting": ["V–N 2.45 Å, order 0.26", "H–Cl 2.35 Å, order 0.05"], "forming": ["V–Cl 2.32 Å, order 0.84", "H–N 1.02 Å, order 0.92"], "charge_on_the_first_reactants_atoms_e": 0.16, "spin_on_them": 0.97}]}], "rates": {"°C": [100, 200, 300, 400], "log10_rate_constant_cm3_per_molecule_and_s": {"ωB97M-V": [-12.1, -12.1, -12.1, -12.0], "PW6B95-D3(BJ)": [-11.8, -11.9, -11.9, -11.9], "PBE0-D3(BJ)": [-12.0, -12.1, -12.1, -12.0], "r²SCAN-D4": [-12.1, -12.1, -12.1, -12.1], "range": [0.3, 0.2, 0.2, 0.2]}, "ωB97M-V_log10_chance_per_collision": [-2.7, -2.7, -2.8, -2.8], "ωB97M-V_limited_at_300_°C_by": "a saddle", "ωB97M-V_tunnelling_factor_at_the_highest_saddle": [1.0, 1.0, 1.0, 1.0]}, "doubts": ["Some of these results are doubtful; see the notes after them."], "notes_on_the_results": {"doubts": ["DFT didn't confirm the potential's lowest saddle for a stage of the doublet path, so the one given is from its next, which was up to 39 kJ/mol higher.", "Its highest saddle lies below the free reactants in electronic energy, where transition-state theory overstates the rate. No barrier was sought on the way into the complex before it."]}, "run_times": ["search over shapes, conformers and spins, with the learned potential OrbMol-v2, 2 runs (29 to 37 atoms): 154 to 221 s each on 16 vCPUs (AMD EPYC).", "ωB97X-D3(BJ) relaxations and vibrations, and single points in four functionals, in PySCF, 2 runs (29 to 37 atoms): 6,926 to 9,527 s each on 16 vCPUs (AMD EPYC).", "search over shapes, conformers and spins, with the learned potential OrbMol-v2, 2 runs (2 to 10 atoms): 10 to 25 s each on 4 vCPUs (AMD EPYC).", "ωB97X-D3(BJ) relaxations and vibrations, and single points in four functionals, in PySCF, 2 runs (2 to 10 atoms): 8 to 95 s each on 4 vCPUs (AMD EPYC).", "search for a reaction's path, with the learned potential OrbMol-v2, 2 runs (39 atoms): 4,773 to 5,336 s each on 16 vCPUs (AMD EPYC).", "ωB97X-D3(BJ) saddle search and vibrations, and single points in four functionals, in PySCF, 2 runs (39 atoms): 46,709 to 53,518 s each on 32 vCPUs (AMD EPYC).", "ωB97X-D3(BJ) relaxation of a complex, its vibrations, and single points in four functionals, in PySCF, 2 runs (39 atoms): 8,531 to 21,947 s each on 32 vCPUs (AMD EPYC, Intel Xeon)."]}